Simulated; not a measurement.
{"formula": "GaCrTe3", "space_group": "Pnma", "property": "effective masses", "method": {"name": "r²SCAN+rVV10 without spin–orbit coupling or phonons, as the bare bands' conductivity masses, averaged over each edge's carriers at 300 K", "program": "The DFT code and BoltzTraP2 26.3.1", "known_error": "We have no test on magnets, whose masses depend strongly on the functional."}, "notes": ["A carrier's mass is the harmonic mean over directions.", "The distance to the next band is the least at one k-point, among the states within 0.1 eV of the edge.", "A density-of-states mass is that of one band with both spins which would hold as many carriers.", "The moments are held in their order, which a real crystal may have lost at 300 K. Another order, even of nearly the same energy, can halve or double a heavy mass.", "Coordinates of k are in the reciprocal axes of the conventional cell.", "The remaining notes are on the crystal's structure and ground state.", "The ground state's band edges weren't searched for again with spin–orbit coupling, so its gap with that may be too wide. The ground state's two gaps alone don't show whether spin–orbit coupling has inverted the bands.", "Without a U, the gap in r²SCAN+rVV10 of a compound with moments on an open d shell can be several times too narrow.", "With spin–orbit coupling a gap in r²SCAN+rVV10 is usually too narrow, unless the bands are inverted, so it needn't be nearer the real one than the gap without.", "r²SCAN+rVV10 can choose the wrong magnetic order, or give one to a crystal that really has none."], "caution": "Some of these results are doubtful; see the notes after them.", "values": {"electron_mass_mₑ": 1.0, "electron_masses_by_direction_mₑ": {"along a": 0.73, "along b": 0.91, "along c": 2.3}, "electron_density_of_states_mass_mₑ": 1.3, "effective_density_of_conduction_states_at_300_K_per_cm3": 3.7e+19, "conduction_bottom_at": "zone-boundary point k = (0, 0.5, 0)", "distance_to_the_next_conduction_band_of_its_spin_eV": 0.0, "distance_to_the_conduction_bottom_of_the_other_spin_eV": 0.56, "hole_mass_mₑ": 0.95, "hole_masses_by_direction_mₑ": {"along b": 0.75, "along a": 1.0, "along c": 1.2}, "hole_density_of_states_mass_mₑ": 1.0, "effective_density_of_valence_states_at_300_K_per_cm3": 2.6e+19, "valence_top_at": "near k = (0, 0.04, 0)", "distance_to_the_next_valence_band_of_its_spin_eV": 0.0, "distance_to_the_valence_top_of_the_other_spin_eV": 0.12}, "structure": {"cell": {"a": 10.938, "b": 4.053, "c": 13.34}, "sites": [["Ga", "4c", 0.2285, 0.25, 0.2052], ["Cr", "4c", 0.404, 0.25, 0.8883], ["Te", "4c", 0.2692, 0.25, 0.3961], ["Te", "4c", 0.4187, 0.25, 0.6764], ["Te", "4c", 0.4268, 0.25, 0.0942]], "relaxed_in": "r²SCAN+rVV10", "starting_structure": "a guess, made by putting other elements into another crystal's structure, and relaxing or resizing it with learned potentials"}, "ground_state": {"method": "r²SCAN+rVV10", "program": "dft", "energy_above_hull_meV_per_atom": 0, "magnetic_order": "ferromagnetic", "kind_of_order_is_decided_in_this_method": false}, "notes_on_the_results": {"notes": ["Spin–orbit coupling, which is left out, takes much of r²SCAN+rVV10's gap, so the real masses may be far from these, and even several times lighter.", "Two bands of one spin meet at the conduction bottom, to within 5 meV.", "HSE06 puts the conduction bottom at Γ, so the electrons' masses may differ from these.", "HSE06 puts the valence top at Γ, so the holes' masses may differ from these.", "The real crystal may be a metal, without these band edges.", "The remaining notes are on the crystal's structure and ground state.", "The magnetic order is undecided, since the lowest states are too close to rank with confidence.", "The gap depends on the order: in r²SCAN+rVV10 and on the same k-points, another state, with opposed spins and no net moment, has a gap that is 0.12 eV wider."]}, "run_times": {"this_property": ["r²SCAN+rVV10 single point with band energies, 7 runs (20 atoms, 80 k-points, spin-polarised): from 33 s (bands at 2 k-points) to 2.5 min (bands at 320 k-points) on 16 vCPUs (AMD EPYC), summing to 10 min.", "BoltzTraP2, band interpolation and Boltzmann transport (20 atoms, 17 bands, 635 irreducible k-points): 10 s on 4 vCPUs (AMD EPYC).", "Together these used 2.8 vCPU-hours."]}}